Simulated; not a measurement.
{"formula": "Mg4P6N12Te", "space_group": "I-43m", "property": "Bader charges", "method": {"name": "r²SCAN, with Bader's analysis of the density", "program": "our DFT code", "known_error": "In our tests on over 100 crystals, our DFT code's and VASP's mean charges of an element differed by 0.01 e in the median, and by about 0.3 e at most, in perchlorates, where our DFT code's match a calculation with all the electrons."}, "notes": ["A Bader charge is not an oxidation state: in a salt it's usually smaller, and in an alloy it also counts how the atoms share the space.", "Our own script averages the atoms' charges, and gives any maximum of the density on a bond between two like atoms of a non-metal or metalloid to those atoms.", "The values leave out spin–orbit coupling.", "The remaining notes are on the crystal's structure and ground state.", "The gap in r²SCAN is typically 20 to 30% too narrow, by our tests.", "With spin–orbit coupling a gap in r²SCAN is usually too narrow, so it needn't be nearer the real one than the gap without."], "values": {"mean_charges_e": {"Mg": 1.71, "P": 3.66, "N": -2.27, "Te": -1.58}, "mean_basin_volumes_Å3": {"Mg": 5.6, "P": 3.4, "N": 16.8, "Te": 53.1}}, "structure": {"cell": {"a": 8.411}, "sites": [["Mg", "8c", 0.1874, 0.1874, 0.1874], ["P", "12d", 0.25, 0.5, 0], ["N", "24g", 0.1451, 0.1451, 0.4256], ["Te", "2a", 0, 0, 0]], "relaxed_in": "r²SCAN", "starting_structure": "a guess, made by putting other elements into another crystal's structure, and relaxing or resizing it with learned potentials"}, "ground_state": {"method": "r²SCAN", "program": "our DFT code", "energy_above_hull_meV_per_atom": 0, "magnetic_order": "none"}, "run_times": {"this_property": ["Our DFT code, r²SCAN single point with Bader charges (23 atoms, 5×5×5 k-mesh): 45 s on 4 vCPUs (AMD EPYC)."]}}